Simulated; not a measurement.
{"formula": "FrAuSiS3", "space_group": "C2/m", "property": "Bader charges", "method": {"name": "r²SCAN+rVV10, with Bader's analysis of the density", "program": "our DFT code", "known_error": "In our tests on over 100 crystals, our DFT code's and VASP's mean charges of an element differed by 0.01 e in the median, and by about 0.3 e at most, in perchlorates, where our DFT code's match a calculation with all the electrons."}, "notes": ["Sites are numbered by element in the order of the structure's list, and are given only where an element's atoms differ by 0.05 e or more.", "A Bader charge is not an oxidation state: in a salt it's usually smaller, and in an alloy it also counts how the atoms share the space.", "Our own script averages the atoms' charges, and gives any maximum of the density on a bond between two like atoms of a non-metal or metalloid to those atoms.", "The values leave out spin–orbit coupling.", "The remaining notes are on the crystal's structure and ground state.", "Nearly all the compounds of Fr from which the hull is built are copies of like elements' compounds, so a missing competing phase is likelier than usual.", "The gap in r²SCAN+rVV10 is typically 20 to 30% too narrow, by our tests."], "values": {"mean_charges_e": {"Fr": 0.85, "Au": 0.03, "Si": 2.68, "S": -1.19}, "charges_of_unlike_sites_e": {"S1": -1.41, "S2": -1.07}, "mean_basin_volumes_Å3": {"Fr": 42.8, "Au": 30.7, "Si": 5.7, "S": 30.8}}, "structure": {"cell": {"a": 13.048, "b": 7.252, "c": 7.955, "beta": 114.25}, "sites": [["Fr", "4i", 0.1639, 0, 0.7633], ["Au", "4g", 0, 0.2617, 0], ["Si", "4i", 0.439, 0, 0.6139], ["S", "4i", 0.3816, 0, 0.3156], ["S", "8j", 0.113, 0.2505, 0.3109]], "relaxed_in": "r²SCAN+rVV10", "starting_structure": "a guess, made by putting other elements into another crystal's structure, with its cell estimated from like compounds, by learned potentials and a fit to DFT's volumes"}, "ground_state": {"method": "r²SCAN+rVV10", "program": "our DFT code", "energy_above_hull_meV_per_atom": 0, "magnetic_order": "none"}, "run_times": {"this_property": ["Our DFT code, r²SCAN+rVV10 single point with Bader charges (12 atoms, 120 k-points): 10 s on 16 vCPUs (AMD EPYC)."]}}